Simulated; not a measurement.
{"series": "Adsorption of the hydrides of group 15 on β-Si₃N₄(0001) with 6.0 NH₂ and 6.0 NH per nm²", "what_changes": "the element", "about": "These values are gathered from the members' own records, and the series may have further members that aren't given here. A pair of members is compared in the methods that have both. The methods disagree on it if two put it in opposite orders, each by more than any stated margin, and it's otherwise too close to tell if one is within that margin. Signs are counted likewise. A percentage is null where the mean size is within the margin. Agreement between methods doesn't show that they're right.", "quantities": [{"quantity": "adsorption energy, in eV", "methods_and_checks": ["Plane-wave PAW DFT, with one adsorbate in a periodic slab's cell. A learned potential proposed the poses, r²SCAN+rVV10 relaxed the best, and the other functionals took its lowest structure, which they relaxed again on metals and left as it was elsewhere, so another form may be lower in them. Each value is for the lowest structure found in which the adsorbate stays whole, counted from the clean slab and the free adsorbate, and is negative for binding. A member that reacted in every start, or in effect in its lowest structure, is missing. Reactions weren't searched for and no barrier was calculated, so a member with no remark on a lower product may be only metastable too. Members can also differ in their cell, as each one's coverage shows, and unlike surfaces in their slab's thickness and in how fully they're ended."], "members": [{"member": "NH3", "note": "0.7 per nm²; hydrogen-bonded; its class is unchecked against measurements", "r²SCAN+rVV10": -0.3, "rev-vdW-DF2": -0.24, "RPBE-D3": -0.31, "HSE06-D3": -0.29, "ωB97M-V": -0.27}, {"member": "PH3", "note": "0.7 per nm²; no bond to the surface; its class is unchecked against measurements", "r²SCAN+rVV10": -0.25, "rev-vdW-DF2": -0.21, "RPBE-D3": -0.24, "HSE06-D3": -0.3, "ωB97M-V": -0.26}, {"member": "AsH3", "note": "0.7 per nm²; no bond to the surface; its class is unchecked against measurements", "r²SCAN+rVV10": -0.25, "rev-vdW-DF2": -0.21, "RPBE-D3": -0.26, "HSE06-D3": -0.33, "ωB97M-V": -0.27}], "agreement": {"margin": 0.05, "all methods": {"on_each_member's_sign": {"agree": 3, "disagree": 0}, "on_each_pair's_order": {"agree": 0, "disagree": 0, "too_close_to_tell": 3}}, "rev-vdW-DF2 against r²SCAN+rVV10": {"on_each_member's_sign": {"agree": 3, "disagree": 0}, "on_each_pair's_order": {"agree": 0, "disagree": 0, "too_close_to_tell": 3}, "mean_difference": 0.0467, "mean_absolute_difference_as_percent_of_the_mean_size": 17.5, "mean_absolute_difference_in_changes_between_members_as_percent_of_their_mean_size": null}, "RPBE-D3 against r²SCAN+rVV10": {"on_each_member's_sign": {"agree": 3, "disagree": 0}, "on_each_pair's_order": {"agree": 0, "disagree": 0, "too_close_to_tell": 3}, "mean_difference": -0.00333, "mean_absolute_difference_as_percent_of_the_mean_size": 3.8, "mean_absolute_difference_in_changes_between_members_as_percent_of_their_mean_size": null}, "HSE06-D3 against r²SCAN+rVV10": {"on_each_member's_sign": {"agree": 3, "disagree": 0}, "on_each_pair's_order": {"agree": 0, "disagree": 0, "too_close_to_tell": 3}, "mean_difference": -0.04, "mean_absolute_difference_as_percent_of_the_mean_size": 17.5, "mean_absolute_difference_in_changes_between_members_as_percent_of_their_mean_size": null}, "ωB97M-V against r²SCAN+rVV10": {"on_each_member's_sign": {"agree": 3, "disagree": 0}, "on_each_pair's_order": {"agree": 0, "disagree": 0, "too_close_to_tell": 3}, "mean_difference": 0.0, "mean_absolute_difference_as_percent_of_the_mean_size": 7.5, "mean_absolute_difference_in_changes_between_members_as_percent_of_their_mean_size": null}}}]}